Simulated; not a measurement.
{"formula": "Ag3In2GaSe6", "space_group": "C2", "property": "band gap", "method": {"name": "HSE06, without phonons or spin–orbit coupling, but for the values that name the coupling", "program": "dft", "known_error": "In our tests on 80 compounds of Cu or Ag, HSE06 missed the measured gap by 0.35 eV on average, and was usually too narrow."}, "structure": {"cell": {"a": 8.586, "b": 11.496, "c": 13.589, "beta": 108.41}, "sites": [["Ag", "2a", 0, 0, 0], ["Ag", "2b", 0, 0.2489, 0.5], ["Ag", "4c", 0.1601, 0.4937, 0.3293], ["Ag", "4c", 0.1684, 0.7439, 0.8438], ["In", "2a", 0, 0.4964, 0], ["In", "2b", 0, 0.7429, 0.5], ["In", "4c", 0.1592, 0.9952, 0.3285], ["Ga", "4c", 0.1662, 0.2471, 0.8321], ["Se", "4c", 0.0678, 0.1306, 0.1672], ["Se", "4c", 0.0849, 0.8653, 0.6687], ["Se", "4c", 0.0949, 0.3652, 0.677], ["Se", "4c", 0.1, 0.6273, 0.1642], ["Se", "4c", 0.2417, 0.3685, 0.9851], ["Se", "4c", 0.2496, 0.6159, 0.5017]], "relaxed_in": "r²SCAN+rVV10", "starting_structure": "a guess, made by putting other elements into another crystal's structure, and relaxing or resizing it with learned potentials"}, "values": {"band_gap_eV": 1.09, "gap_type": "direct", "valence_top_at": "Γ", "conduction_bottom_at": "Γ", "least_direct_gap_eV": 1.09, "band_gap_with_spin_orbit_eV": 1.05}, "ground_state": {"method": "r²SCAN+rVV10", "program": "dft", "energy_above_hull_meV_per_atom": 2, "band_gap_eV": 0.51, "magnetic_order": "none"}, "notes_on_the_results": {"notes": ["The gap with spin–orbit coupling is HSE06's, less the 0.04 eV that the coupling takes from the gap in r²SCAN on this structure."]}, "run_times": {"this_property": ["HSE06 single point with band energies (24 atoms, 30 k-points, bands at 3 k-points): 2.0 min on 32 vCPUs (AMD EPYC).", "r²SCAN single point (24 atoms, 18 k-points): 51 s on 4 vCPUs (AMD EPYC).", "r²SCAN single point (24 atoms, 72 k-points): 43 s on 16 vCPUs (AMD EPYC).", "r²SCAN single point with band energies, 2 runs (24 atoms, 45 k-points): 29 s (bands at 5 k-points) and 81 s (bands at 75 k-points) on 16 vCPUs (AMD EPYC).", "r²SCAN+SOC single point with band energies (24 atoms, 30 k-points, with a search for the band edges over many further k-points): 3.9 min on 16 vCPUs (AMD EPYC).", "Together these used 2.9 vCPU-hours.", "Of these, the runs added for a study of the band edges with spin–orbit coupling (methods run: r²SCAN, r²SCAN+SOC) used 1.8 vCPU-hours.", "A calculation may also rest on runs that weren't added for it."]}}